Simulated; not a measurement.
{"formula": "Ra2BiScO6", "space_group": "Fm-3m", "property": "band gap", "method": {"name": "HSE06, without phonons or spin–orbit coupling, but for the values that name the coupling", "program": "dft", "known_error": "In our tests on 150 semiconductors to which it gave 1 to 4 eV, HSE06 missed the measured gap by 0.3 eV on average, and was up to about 1 eV too narrow in ionic ones."}, "notes": ["The change that spin–orbit coupling makes to the gap is from HSE06 made self-consistent with it.", "The remaining notes are on the crystal's structure and ground state.", "Nearly all the compounds of Ra from which the hull is built are copies of like elements' compounds, so a missing competing phase is likelier than usual."], "structure": {"cell": {"a": 8.48}, "sites": [["Ra", "8c", 0.25, 0.25, 0.25], ["Bi", "4a", 0, 0, 0], ["Sc", "4b", 0.5, 0.5, 0.5], ["O", "24e", 0.2496, 0, 0]], "relaxed_in": "r²SCAN", "starting_structure": "a guess, made by putting other elements into another crystal's structure, with its cell estimated from like compounds, by learned potentials and a fit to DFT's volumes"}, "values": {"band_gap_eV": 3.15, "gap_type": "direct", "valence_top_at": "Γ", "conduction_bottom_at": "Γ", "least_direct_gap_eV": 3.15, "band_gap_with_spin_orbit_eV": 3.19, "least_direct_gap_with_spin_orbit_eV": 3.19}, "ground_state": {"method": "r²SCAN", "program": "dft", "energy_above_hull_meV_per_atom": 0, "band_gap_eV": 2.15, "band_gap_with_spin_orbit_eV": 2.18, "magnetic_order": "none"}, "run_times": {"this_property": ["HSE06 single point (10 atoms, 4×4×4 k-mesh): 6 s on 16 vCPUs (AMD EPYC).", "HSE06 single point with band energies (10 atoms, 3×3×3 k-mesh, bands at 1 k-point): 5 s on 16 vCPUs (Intel Xeon).", "HSE06+SOC single point with band energies (10 atoms, 3×3×3 k-mesh, bands at 1 k-point): 2.6 min on 32 vCPUs (Intel Xeon).", "Together these used 86 vCPU-minutes."]}}